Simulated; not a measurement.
{"formula": "K2RuOF4", "space_group": "Pbam", "property": "Bader charges", "method": {"name": "r²SCAN, with Bader's analysis of the density", "program": "our DFT code", "known_error": "In our tests on over 100 crystals, our DFT code's and VASP's mean charges of an element differed by 0.01 e in the median, and by about 0.3 e at most, in perchlorates, where our DFT code's match a calculation with all the electrons."}, "notes": ["A Bader charge is not an oxidation state: in a salt it's usually smaller, and in an alloy it also counts how the atoms share the space.", "Our own script averages the atoms' charges, and gives any maximum of the density on a bond between two like atoms of a non-metal or metalloid to those atoms.", "The remaining notes are on the crystal's structure and ground state.", "r²SCAN can choose the wrong magnetic order, or give one to a crystal that really has none."], "caution": "The crystal's structure or ground state is in some doubt; see the notes after the results.", "structure": {"cell": {"a": 6.397, "b": 10.439, "c": 3.654}, "sites": [["K", "4g", 0.0786, 0.3439, 0], ["Ru", "2b", 0, 0, 0.5], ["O", "2a", 0, 0, 0], ["F", "4h", 0.0935, 0.8163, 0.5], ["F", "4h", 0.1961, 0.5437, 0.5]], "relaxed_in": "r²SCAN", "starting_structure": "a guess, made by putting other elements into another crystal's structure, and relaxing or resizing it with learned potentials"}, "values": {"mean_charges_e": {"K": 0.9, "Ru": 2.03, "O": -0.92, "F": -0.73}, "mean_basin_volumes_Å3": {"K": 19.2, "Ru": 10.8, "O": 13.5, "F": 14.8}}, "ground_state": {"method": "r²SCAN", "program": "our DFT code", "energy_above_hull_meV_per_atom": 0, "magnetic_order": "antiferromagnetic"}, "notes_on_the_results": {"notes": ["The remaining notes are on the crystal's structure and ground state.", "Without a U, the gap in r²SCAN of a compound with moments on an open d shell can be several times too narrow.", "The ground state leaves out spin–orbit coupling, which is strong on Ru, and can change or remove the moments, and with them the order and any gap."]}, "run_times": {"this_property": ["Our DFT code, r²SCAN single point with Bader charges (32 atoms, 108 k-points, spin-polarised): 80 s on 16 vCPUs (Intel Xeon)."]}}